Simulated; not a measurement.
{"property": "segregation of a dopant, solute or vacancy to a planar fault", "host": "AlSb", "host_structure": "zinc-blende", "fault": "intrinsic stacking fault on (1 1 1)", "guest": "Sn on a site of Sb, at a charge of −1", "series": ["Guests on sites of Sb at the intrinsic stacking fault on (1 1 1) in zinc-blende AlSb"], "definition": "A segregation energy is that of the cell with the guest at a site, less that with it at the reference, 13.8 Å from the fault's middle. A negative one means that the fault binds the guest. The cell has a uniform background of opposite charge, and no free carriers. The record is for this charge alone, which needn't be the stable one. The fault is polar: in r²SCAN an electron's potential energy steps by +0.005 eV across it, as the height rises towards the cation face. So a negative guest lies 0.005 eV higher anywhere above the fault, until free carriers screen the step. Its energies are shifted to count from the crystal on the other side, with the repeated cell's own field taken out. Every method takes r²SCAN's step, so they agree more than they otherwise would. ", "method": "r²SCAN in VASP 6.6.1, with plane waves and PAW, in a fixed periodic cell of 192 sites, in which the faults lie 29 Å apart and the guest 15.1 Å from its images. The learned potential PET-MAD, which knows no charge, relaxed 20 starts, with the guest or its neighbours pushed off each site. r²SCAN relaxed every atom, from each ideal site, shaken and without symmetry. It took the PAW files Sb_GW, Al and Sn_d, and our own optimiser moved the atoms. Any Bader charges are critic2's, on VASP's grid, and any moments are within the PAW spheres. The plane waves had a cutoff of 350 eV, with Gaussian smearing of 0.01 eV, and energies are taken to zero width. The k-mesh was 2×2×1, shifted off Γ. Each final structure was run with and without spin, unless it had closed shells and a gap of over 0.4 eV, and the lower state kept. HSE06 and PBEsol repeated the main sites as single points on r²SCAN's structures, at 350 and 350 eV. The structures were scaled by 0.998 for PBEsol, which brings the pure host to that functional's own volume. HSE06 began from r²SCAN's spin, at the one k-point (¼, ¼, ¼) and with a coarser grid for the orbitals, and its energies add r²SCAN's change from those to its own mesh and grid. There is no spin–orbit coupling, and no vibration or temperature. Neighbours are listed out to 3.26 Å, or to 1.22 times the nearest one's distance if that is more. The clean fault's and the perfect crystal's values are from smaller cells, with their own meshes and cutoffs. VASP's warning BRMIX is harmless where it comes from starting a charged cell with neutral atoms' densities.", "known_errors": "No segregation energy has been checked against a measurement. Wider or longer cells moved ten guests' energies by 0.003 eV (3%) on average, and at most by 0.019. A search with about three times the starts, and harder shakes, changed one of 32 cases drawn at random by over 0.01 eV: an interstitial H, by 0.08. None of those guests had a lone pair. Any checks and tests that are quoted were made in another program, our DFT code, on like cells. On 33 cases in semiconductors, the two programs' segregation energies differed on average by 0.005 eV (2%) in r²SCAN and 0.004 (2%) in HSE06, and at most by 0.04 of 1.5 eV.", "segregation_energy_on_the_site_nearest_the_fault's_middle_eV": {"r2SCAN": 0.009, "HSE06": 0.005, "PBEsol": 0.008}, "agreement": "Every method is within 0.01 of zero.", "lowest_site_near_the_fault": {"height_ang": -4.03, "segregation_energy_eV": {"r2SCAN": 0.005, "HSE06": 0.001, "PBEsol": 0.004}}, "sites": [{"height_ang": -0.45, "segregation_energy_eV": {"r2SCAN": 0.009, "HSE06": 0.005, "PBEsol": 0.008}, "r2SCAN": {"without_the_guest": {"stacking": "hexagonal", "neighbours_ang": "3 Al at 2.679, 1 Al at 2.688"}, "neighbours_ang": "3 Al at 2.629, 1 Al at 2.634", "move_off_the_site_ang": 0.01, "bader_charge_e": -1.8, "gap_on_a_mesh_that_misses_the_band_edges_eV": 1.45}}, {"height_ang": 3.14, "segregation_energy_eV": {"r2SCAN": 0.006, "HSE06": 0.004, "PBEsol": 0.005}, "r2SCAN": {"without_the_guest": {"stacking": "hexagonal", "neighbours_ang": "3 Al at 2.677, 1 Al at 2.688"}, "neighbours_ang": "3 Al at 2.625, 1 Al at 2.635", "move_off_the_site_ang": 0.0, "bader_charge_e": -1.8, "gap_on_a_mesh_that_misses_the_band_edges_eV": 1.47}}, {"height_ang": -4.03, "segregation_energy_eV": {"r2SCAN": 0.005, "HSE06": 0.001, "PBEsol": 0.004}, "r2SCAN": {"without_the_guest": {"stacking": "cubic", "neighbours_ang": "4 Al at 2.678"}, "neighbours_ang": "4 Al at 2.625", "move_off_the_site_ang": 0.0, "bader_charge_e": -1.8, "gap_on_a_mesh_that_misses_the_band_edges_eV": 1.46}}, {"height_ang": -11.17, "segregation_energy_eV": {"r2SCAN": -0.001}, "r2SCAN": {"without_the_guest": {"stacking": "cubic", "neighbours_ang": "4 Al at 2.676"}, "neighbours_ang": "4 Al at 2.623", "move_off_the_site_ang": 0.0, "bader_charge_e": -1.8, "gap_on_a_mesh_that_misses_the_band_edges_eV": 1.47}}, {"height_ang": 13.84, "role": "the reference", "stands_at_eV": 0.005, "r2SCAN": {"without_the_guest": {"stacking": "cubic", "neighbours_ang": "4 Al at 2.676"}, "neighbours_ang": "4 Al at 2.623", "move_off_the_site_ang": 0.0, "bader_charge_e": -1.8, "gap_on_a_mesh_that_misses_the_band_edges_eV": 1.47}}], "clean_fault_r2SCAN": {"energy_mJ_per_m2": 29.4, "expansion_along_the_normal_ang": 0.032, "volume_for_each_site_ang3": 29.55}, "perfect_crystal_r2SCAN": {"space_group": "F-43m (216)", "unstrained_cell_to_which_the_indices_refer": {"a_ang": 6.181, "b_ang": 6.181, "c_ang": 6.181, "alpha": 90.0, "beta": 90.0, "gamma": 90.0}, "bulk_modulus_at_fixed_shape_and_sites_GPa": 56, "unstrained_gap_on_its_own_denser_mesh_eV": 1.49}, "structures_r2SCAN": {"about": "The atoms are those nearest the guest, in Å from it, with z along the fault's normal.", "cell_ang": [[13.112, -7.57, 0.0], [0.0, 15.14, 0.0], [0.0, 0.0, 28.58]], "at_a_height_of_-0.45_ang": ["Sn 0.000 0.000 0.000", "Al 2.142 1.238 0.887", "Al -0.002 -2.475 0.887", "Al -2.144 1.236 0.886", "Al -0.002 0.000 -2.634", "Sb 4.374 0.015 0.014", "Sb 2.172 -3.797 0.015", "Sb 2.201 3.781 0.014", "Sb -2.202 3.780 0.014", "Sb -2.175 -3.798 0.014", "Sb -4.376 0.015 0.014", "Sb 2.176 1.257 -3.592", "Sb -0.001 -2.514 -3.592", "Sb -2.179 1.257 -3.592", "Sb 2.193 1.266 3.588", "Sb -2.195 1.267 3.588", "Sb 0.000 -2.534 3.588", "Al 0.000 0.000 4.462"], "at_the_reference": ["Sn 0.000 0.000 0.000", "Al -2.143 -1.237 0.870", "Al 0.000 2.475 0.870", "Al 2.143 -1.237 0.870", "Al 0.000 0.000 -2.624", "Sb 2.177 1.257 -3.577", "Sb 0.000 -2.514 -3.577", "Sb -2.177 1.257 -3.577", "Sb -2.198 -1.269 3.560", "Sb 0.000 2.539 3.560", "Sb 2.198 -1.269 3.560", "Sb 2.198 -3.781 0.010", "Sb 2.176 3.795 0.010", "Sb 4.374 -0.013 0.010", "Sb -2.198 -3.781 0.010", "Sb -4.374 -0.013 0.010", "Sb -2.176 3.794 0.010"]}, "run_times": ["r²SCAN relaxation of the perfect crystal, in VASP (2 atoms): 139 s on 16 vCPUs (AMD EPYC).", "r²SCAN relaxation of a fault, with single points of it and of the perfect crystal, in VASP, 2 runs (16 to 28 atoms): 606 to 911 s each on 32 vCPUs (AMD EPYC, Intel Xeon).", "a search of a guest's sites and forms on the learned potential PET-MAD (192 atoms): 84 s on 16 vCPUs (AMD EPYC).", "r²SCAN runs of the wide cell without a guest, in VASP, 2 runs (192 atoms): 1,698 to 4,555 s each on 32 vCPUs (AMD EPYC, Intel Xeon).", "r²SCAN relaxation and single point of a guest at one site, in VASP, 5 runs (192 atoms): 2,099 to 3,262 s each on 32 vCPUs (AMD EPYC).", "HSE06 single points on r²SCAN's structures, in VASP, 4 runs (192 atoms): 1,957 to 2,660 s each on 32 vCPUs (AMD EPYC, Intel Xeon).", "PBEsol search for the perfect crystal's volume, in VASP (2 atoms): 26 s on 16 vCPUs (AMD EPYC).", "PBEsol single points on r²SCAN's structures, in VASP, 4 runs (192 atoms): 260 to 321 s each on 32 vCPUs (AMD EPYC, Intel Xeon)."]}